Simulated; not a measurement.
{"reaction": "Mo((CH3)3CN)2Cl2 + BCl3 → Mo(BCl2NC(CH3)3)((CH3)3CN)Cl3", "what": "Addition in the gas: the B–Cl bond of BCl3 adds across Mo=(CH3)3CN, with Cl going to Mo.", "abbreviations": {"(CH3)3CN": "tert-butylimido, bound by N"}, "about": "One reaction of two uncharged molecules in the gas. The first is a precursor for atomic layer or chemical vapour deposition, a fragment of one or the product of its earlier exchanges, and the other a co-reactant, etchant, by-product or radical that it may meet. Such reactions run where doses overlap, and are only analogues of those on a surface. The reaction was listed by rule, so the same pair may react faster in another way, and its molecules may never have been made. Each is taken as a monomer, though some, such as BH3 and many of Al's, dimerise. Formulas show which atoms are joined, and no multiple bonds.", "method": {"program": "PySCF 2.15.1, in Gaussian basis sets with density fitting. Elements beyond Kr have scalar-relativistic core potentials, and lighter ones no relativity.", "search": "The learned potential OrbMol-v2 searched each molecule's shapes, conformers and spins. It sought the path from random guesses with the bonds half made, and by drawing the free molecules together, and followed each saddle down on both sides. Isomers of one complex are taken to interconvert freely.", "structures": "The lowest few forms of each molecule and the lowest path's saddles were relaxed in ωB97X-D3(BJ), in def2-TZVP with def2-SVP on C and H. So were that path's intermediates, and the reactants' complex and the deepest one where the potential binds them by over 34 kJ/mol, in one whole spin. That functional also gave the harmonic vibrations (by finite differences), the dipoles, the Mayer bond orders and the Hirshfeld charges, whose free atoms are spherical, spin-restricted Hartree–Fock ones.", "energies": "Single points on those structures in def2-TZVPD, with no counterpoise correction. ωB97M-V is the main method, and each molecule has the spin that is lowest in it. Open shells are unrestricted, and so is a singlet saddle, pair's complex or molecule with a partly filled d shell, where ωB97X-D3(BJ) finds that lower. Those states were tested for stability only in that functional, from which the others start. The d⁰ molecules of Cr, Ru and Os were tested too, unless a doubt says otherwise, but are taken as open shells only where all four functionals prefer that by 8 kJ/mol or more, since exact exchange favours it. Other singlet molecules are restricted and untested. r²SCAN has no exact exchange, and usually puts barriers too low. Spin–orbit coupling is left out, but for the levels of free O, OH and halogen atoms, which are from separate first-order PBE0 runs in our DFT code.", "thermal_terms": "Ideal gases at 1 bar, of rigid rotors with unscaled harmonic vibrations, each in one conformer. The entropy of modes under about 100 cm⁻¹ is damped by Grimme's formula. All the methods share these terms.", "rates": "Transition-state theory from the free reactants over each saddle, with Eckart's tunnelling. That is in series with their meeting, as hard spheres 5 Å across, and with the products' parting, by detailed balance with such a meeting (or for a single product, with its falling apart at kT/h). They're forward rates, in the limit of high pressure, with any complex in a steady state. An error of 10 kJ/mol changes one eightfold at 300 °C. The shared entropies' error can be tenfold too, and isn't in the spread."}, "known_errors": ["Against measurements on small molecules, ωB97M-V missed three of our five marks. Its reaction enthalpies are off by 7 kJ/mol on average (8%) in 27 cases with no transition metal, which passed, and by 20 (24%) in 14 with one, which missed. Its 16 rates of abstraction are off threefold on average, which passed. Its 12 other rates are off twentyfold, and their changes between like cases by 106%, which missed. The worst are its only two of transition metals: Ti(NMe2)4 with NH3 is ten million times too slow, for no known reason, and Fe(CO)4 with H2, which changes spin, 20,000 times too fast. Its 20 activation energies are off by 7 kJ/mol (42%), which missed. In that order CCSD(T), which lacks that Ti case, is off by 6%, 16%, elevenfold, eightfold and 21%. Four more cases have no calculated rate. Nearly all the rates are of silanes and germanes, and none is of Mo, W, Ru, Rh or Ir, nor of an exchange between centres, a silylation, an addition to an oxo or a transfer of O.", "In 47 random cases with a rate, most of them small, a separate search from other random starts gave one over ten times higher in 1 (2%), by 300,000 times, and over ten times lower in 2.", "DFT refines only the potential's lowest saddle for a stage, unless that fails. "], "molecules": {"Mo((CH3)3CN)2Cl2": {"spin": "singlet", "charges_e": ["Mo +0.70"], "dipole_D": 4.98, "symmetry_number": 2}, "BCl3": {"spin": "singlet", "reacting_bonds": ["B–Cl 1.74 Å, order 1.33"], "charges_e": ["B +0.16"], "dipole_D": 0.0, "symmetry_number": 6}, "Mo(BCl2NC(CH3)3)((CH3)3CN)Cl3": {"spin": "singlet", "reacting_bonds": ["Mo–Cl 2.36 Å, order 1.09", "B–N 1.44 Å, order 1.08"], "charges_e": ["Mo +0.72", "B +0.18"], "dipole_D": 4.03, "symmetry_number": 1}}, "the_parted_bond_in_the_product": "B–Cl 3.83 Å, order 0.00", "reaction_enthalpy_at_298_K_kJ_mol": {"ωB97M-V": -63.9, "PW6B95-D3(BJ)": -66.9, "PBE0-D3(BJ)": -65.4, "r²SCAN-D4": -64.3, "range": "3.0 kJ/mol, 5% of their mean size", "signs": "agree"}, "of_which_zero_point_kJ_mol": 7.0, "reaction_entropy_at_298_K_J_mol_K": -188.4, "ωB97M-V_reaction_free_energy_at_1_bar_kJ_mol": {"100 °C": 7.0, "200 °C": 26.5, "300 °C": 45.8, "400 °C": 65.1}, "paths": [{"whole_spin": "singlet", "tries": 296, "path": "The lowest found. A lower one may exist.", "stages": [{"saddle_between": "the reactants' complex and the product, by descents on the potential, whose saddle is like this one", "imaginary_mode_cm-1": "244i", "enthalpy_over_the_free_reactants_at_298_K_kJ_mol": {"ωB97M-V": 9.8, "PW6B95-D3(BJ)": 3.3, "PBE0-D3(BJ)": 8.4, "r²SCAN-D4": 10.2, "range": "6.9 kJ/mol, of values near zero", "signs": "agree"}, "of_which_zero_point_kJ_mol": 6.6, "entropy_at_298_K_J_mol_K": -210.3, "parting": ["B–Cl 2.32 Å, order 0.43"], "forming": ["Mo–Cl 2.55 Å, order 0.89", "B–N 1.50 Å, order 0.99"], "charge_on_the_first_reactants_atoms_e": 0.21, "structure_Å": "Mo 0.00 0.00 0.00; C 2.13 -2.09 0.33; H 2.33 -2.02 -0.75; H 2.27 -1.10 0.79; H 2.89 -2.74 0.79; C 0.75 -2.70 0.62; C 0.60 -2.77 2.15; H 1.41 -3.39 2.55; H 0.68 -1.77 2.59; H -0.36 -3.21 2.46; C 0.71 -4.09 -0.04; H 0.83 -4.00 -1.13; H -0.22 -4.62 0.17; H 1.54 -4.70 0.36; N -0.32 -1.87 -0.05; C -2.24 1.38 -2.95; H -2.84 2.15 -3.44; H -1.27 1.29 -3.46; H -2.77 0.42 -3.03; C -2.04 1.76 -1.48; C -3.36 1.80 -0.70; H -3.88 0.83 -0.75; H -4.01 2.58 -1.14; H -3.18 2.05 0.36; C -1.28 3.09 -1.35; H -1.87 3.90 -1.80; H -1.10 3.33 -0.29; H -0.31 3.03 -1.87; N -1.19 0.75 -0.87; Cl 1.70 0.53 -1.47; Cl 0.85 1.36 1.64; Cl -2.40 -3.56 1.08; B -1.78 -2.16 0.15; Cl -1.85 -0.44 1.70; Cl -2.88 -1.74 -1.20"}]}], "rates": {"°C": [100, 200, 300, 400], "log10_rate_constant_cm3_per_molecule_and_s": {"ωB97M-V": [-18.7, -18.2, -17.8, -17.5], "PW6B95-D3(BJ)": [-17.8, -17.5, -17.2, -17.0], "PBE0-D3(BJ)": [-18.5, -18.0, -17.7, -17.4], "r²SCAN-D4": [-18.8, -18.3, -17.9, -17.6], "range": [1.0, 0.8, 0.7, 0.6]}, "ωB97M-V_log10_chance_per_collision": [-9.1, -8.6, -8.3, -8.0], "ωB97M-V_limited_at_300_°C_by": "a saddle", "ωB97M-V_tunnelling_factor_at_the_highest_saddle": [1.0, 1.0, 1.0, 1.0]}, "doubts": ["A single product has to lose its energy in collisions, so at a reactor's low pressure the rate can be far lower, or the product may fall apart in another way."], "run_times": ["search over shapes, conformers and spins, with the learned potential OrbMol-v2, 2 runs (31 to 35 atoms): 95 to 248 s each on 16 vCPUs (AMD EPYC, Intel Xeon).", "ωB97X-D3(BJ) relaxations and vibrations, and single points in four functionals, in PySCF (31 atoms): 3,933 s on 16 vCPUs (AMD EPYC).", "search over shapes, conformers and spins, with the learned potential OrbMol-v2 (4 atoms): 11 s on 4 vCPUs (AMD EPYC).", "ωB97X-D3(BJ) relaxations and vibrations, and single points in four functionals, in PySCF (4 atoms): 66 s on 4 vCPUs (AMD EPYC).", "ωB97X-D3(BJ) relaxations and vibrations, and single points in four functionals, in PySCF (35 atoms): 11,461 s on 32 vCPUs (AMD EPYC).", "search for a reaction's path, with the learned potential OrbMol-v2, 2 runs (35 atoms): 2,404 to 2,918 s each on 16 vCPUs (AMD EPYC).", "ωB97X-D3(BJ) saddle search and vibrations, and single points in four functionals, in PySCF (35 atoms): 7,599 s on 32 vCPUs (AMD EPYC)."]}